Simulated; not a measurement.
{"reaction": "WOCl4 + HCl → W(OH)Cl5", "what": "Addition in the gas: the H–Cl bond of HCl adds across W=O, with Cl going to W.", "about": "One reaction of two uncharged molecules in the gas. The first is a precursor for atomic layer or chemical vapour deposition, a fragment of one or the product of its earlier exchanges, and the other a co-reactant, etchant, by-product or radical that it may meet. Such reactions run where doses overlap, and are only analogues of those on a surface. The reaction was listed by rule, so the same pair may react faster in another way, and its molecules may never have been made. Each is taken as a monomer, though some, such as BH3 and many of Al's, dimerise. Formulas show which atoms are joined, and no multiple bonds.", "method": {"program": "PySCF 2.15.1, in Gaussian basis sets with density fitting. Elements beyond Kr have scalar-relativistic core potentials, and lighter ones no relativity.", "search": "The learned potential OrbMol-v2 searched each molecule's shapes, conformers and spins. It sought the path from random guesses with the bonds half made, and by drawing the free molecules together, and followed each saddle down on both sides. Isomers of one complex are taken to interconvert freely.", "structures": "The lowest few forms of each molecule and the lowest path's saddles were relaxed in ωB97X-D3(BJ), in def2-TZVP with def2-SVP on C and H. So were that path's intermediates, and the reactants' complex and the deepest one where the potential binds them by over 34 kJ/mol, in one whole spin. That functional also gave the harmonic vibrations (by finite differences), the dipoles, the Mayer bond orders and the Hirshfeld charges, whose free atoms are spherical, spin-restricted Hartree–Fock ones.", "energies": "Single points on those structures in def2-TZVPD, with no counterpoise correction. ωB97M-V is the main method, and each molecule has the spin that is lowest in it. Open shells are unrestricted, and so is a singlet saddle, pair's complex or molecule with a partly filled d shell, where ωB97X-D3(BJ) finds that lower. Those states were tested for stability only in that functional, from which the others start. The d⁰ molecules of Cr, Ru and Os were tested too, unless a doubt says otherwise, but are taken as open shells only where all four functionals prefer that by 8 kJ/mol or more, since exact exchange favours it. Other singlet molecules are restricted and untested. r²SCAN has no exact exchange, and usually puts barriers too low. Spin–orbit coupling is left out, but for the levels of free O, OH and halogen atoms, which are from separate first-order PBE0 runs in our DFT code.", "CCSD(T)": "On restricted Hartree–Fock orbitals with a frozen core, in def2-TZVPP, plus MP2's change on going to def2-QZVPP. It isn't extrapolated to a complete basis. Transition metals' outer s and p shells, and the d shells of Ga to Br and In to I, are correlated in these valence bases with no counterpoise correction, which overbinds their saddles and complexes (by up to 26 kJ/mol, or 39%, in a few tests in MP2).", "thermal_terms": "Ideal gases at 1 bar, of rigid rotors with unscaled harmonic vibrations, each in one conformer. The entropy of modes under about 100 cm⁻¹ is damped by Grimme's formula. All the methods share these terms.", "rates": "Transition-state theory from the free reactants over each saddle, with Eckart's tunnelling. That is in series with their meeting, as hard spheres 5 Å across, and with the products' parting, by detailed balance with such a meeting (or for a single product, with its falling apart at kT/h). They're forward rates, in the limit of high pressure, with any complex in a steady state. An error of 10 kJ/mol changes one eightfold at 300 °C. The shared entropies' error can be tenfold too, and isn't in the spread."}, "known_errors": ["Against measurements on small molecules, ωB97M-V missed three of our five marks. Its reaction enthalpies are off by 7 kJ/mol on average (8%) in 27 cases with no transition metal, which passed, and by 20 (24%) in 14 with one, which missed. Its 16 rates of abstraction are off threefold on average, which passed. Its 12 other rates are off twentyfold, and their changes between like cases by 106%, which missed. The worst are its only two of transition metals: Ti(NMe2)4 with NH3 is ten million times too slow, for no known reason, and Fe(CO)4 with H2, which changes spin, 20,000 times too fast. Its 20 activation energies are off by 7 kJ/mol (42%), which missed. In that order CCSD(T), which lacks that Ti case, is off by 6%, 16%, elevenfold, eightfold and 21%. Four more cases have no calculated rate. Nearly all the rates are of silanes and germanes, and none is of Mo, W, Ru, Rh or Ir, nor of an exchange between centres, a silylation, an addition to an oxo or a transfer of O.", "In 47 random cases with a rate, most of them small, a separate search from other random starts gave one over ten times higher in 1 (2%), by 300,000 times, and over ten times lower in 2.", "DFT refines only the potential's lowest saddle for a stage, unless that fails. "], "molecules": {"WOCl4": {"spin": "singlet", "charges_e": ["W +0.69"], "dipole_D": 0.46, "symmetry_number": 4}, "HCl": {"spin": "singlet", "reacting_bonds": ["H–Cl 1.28 Å, order 0.99"], "dipole_D": 1.26, "symmetry_number": 1}, "W(OH)Cl5": {"spin": "singlet", "reacting_bonds": ["W–Cl 2.33 Å, order 1.04", "H–O 0.97 Å, order 0.91"], "charges_e": ["W +0.63"], "dipole_D": 2.19, "symmetry_number": 1}}, "the_parted_bond_in_the_product": "H–Cl 2.72 Å, order 0.00", "reaction_enthalpy_at_298_K_kJ_mol": {"ωB97M-V": 41.5, "PW6B95-D3(BJ)": 26.0, "PBE0-D3(BJ)": 24.4, "r²SCAN-D4": 17.2, "CCSD(T)": 52.4, "range": "35.2 kJ/mol, 109% of their mean size", "signs": "agree"}, "of_which_zero_point_kJ_mol": 11.3, "reaction_entropy_at_298_K_J_mol_K": -131.4, "ωB97M-V_reaction_free_energy_at_1_bar_kJ_mol": {"100 °C": 90.8, "200 °C": 104.2, "300 °C": 117.4, "400 °C": 130.5}, "paths": [{"whole_spin": "singlet", "tries": 192, "path": "The lowest found. A lower one may exist.", "stages": [{"saddle_between": "the reactants' complex and the product, by descents in DFT", "imaginary_mode_cm-1": "1401i", "enthalpy_over_the_free_reactants_at_298_K_kJ_mol": {"ωB97M-V": 94.7, "PW6B95-D3(BJ)": 83.0, "PBE0-D3(BJ)": 75.5, "r²SCAN-D4": 66.3, "CCSD(T)": 95.7, "range": "29.4 kJ/mol, 35% of their mean size", "signs": "agree"}, "of_which_zero_point_kJ_mol": -0.6, "entropy_at_298_K_J_mol_K": -142.8, "parting": ["H–Cl 1.54 Å, order 0.53"], "forming": ["W–Cl 2.61 Å, order 0.56", "H–O 1.25 Å, order 0.39"], "charge_on_the_first_reactants_atoms_e": -0.02, "structure_Å": "W 0.00 0.00 0.00; Cl 1.23 -1.86 -0.02; Cl 0.44 1.00 -2.02; Cl -1.72 -1.04 -1.08; Cl 1.74 1.24 0.81; O -0.83 -0.02 1.55; Cl -1.52 2.10 0.26; H -1.44 1.05 1.37"}]}], "rates": {"°C": [100, 200, 300, 400], "log10_rate_constant_cm3_per_molecule_and_s": {"ωB97M-V": [-26.5, -23.8, -21.9, -20.6], "PW6B95-D3(BJ)": [-24.9, -22.5, -20.9, -19.7], "PBE0-D3(BJ)": [-23.8, -21.7, -20.2, -19.1], "r²SCAN-D4": [-22.5, -20.7, -19.4, -18.4], "CCSD(T)": [-26.7, -23.9, -22.0, -20.7], "range": [4.2, 3.2, 2.6, 2.3]}, "ωB97M-V_log10_chance_per_collision": [-17.1, -14.4, -12.6, -11.3], "ωB97M-V_limited_at_300_°C_by": "a saddle", "ωB97M-V_tunnelling_factor_at_the_highest_saddle": [4.3, 2.3, 1.8, 1.5]}, "doubts": ["A single product has to lose its energy in collisions, so at a reactor's low pressure the rate can be far lower, or the product may fall apart in another way."], "run_times": ["search over shapes, conformers and spins, with the learned potential OrbMol-v2, 3 runs (2 to 8 atoms): 10 to 34 s each on 4 vCPUs (AMD EPYC).", "ωB97X-D3(BJ) relaxations and vibrations, and single points in four functionals, in PySCF, 2 runs (6 to 8 atoms): 356 to 1,209 s each on 8 vCPUs (AMD EPYC).", "ωB97X-D3(BJ) relaxations and vibrations, and single points in four functionals, in PySCF (2 atoms): 8 s on 4 vCPUs (AMD EPYC).", "search for a reaction's path, with the learned potential OrbMol-v2, 2 runs (8 atoms): 183 to 203 s each on 16 vCPUs (AMD EPYC).", "ωB97X-D3(BJ) saddle search and vibrations, and single points in four functionals, in PySCF (8 atoms): 2,068 s on 8 vCPUs (Intel Xeon).", "CCSD(T) in a triple-zeta basis, and MP2 in that and a quadruple-zeta one, in PySCF, 2 runs (8 atoms): 1,409 to 1,797 s each on 16 vCPUs (AMD EPYC).", "CCSD(T) in a triple-zeta basis, and MP2 in that and a quadruple-zeta one, in PySCF (6 atoms): 892 s on 8 vCPUs (AMD EPYC).", "CCSD(T) in a triple-zeta basis, and MP2 in that and a quadruple-zeta one, in PySCF (2 atoms): 4 s on 4 vCPUs (AMD EPYC)."]}